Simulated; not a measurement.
{"title": "A radical breaks one of a surface atom's bonds (the etchant: Cl; the surface: Si(100)-(2×1), with one Cl on each dimer atom; the site: 1; the bond: to *Si (a back bond); the atom's end groups: Cl₃; the atom's bonds to the solid: 1; the atom that the radical attacks: the reacting one; the earlier steps: 2 × Cl₂; the reacting element: Sn)", "sort": "a radical breaks one of a surface atom's bonds", "series": [{"series": "A radical breaks one of a surface atom's bonds (the etchant: Cl; the surface: Si(100)-(2×1), with one Cl on each dimer atom; the site: 1; the bond: to *Si (a back bond); the atom's end groups: Cl₃; the atom's bonds to the solid: 1; the atom that the radical attacks: the reacting one; the earlier steps: 2 × Cl₂)", "what_changes": "the reacting element", "here": "Sn"}, {"series": "A radical breaks one of a surface atom's bonds (the etchant: Cl; the surface: Si(100)-(2×1), with one Cl on each dimer atom; the site: 1; the atom's end groups at first: Cl; the atom that the radical attacks: the reacting one; the reacting element: Sn; the kind of bond: one to the solid; the earlier steps' gas: Cl₂)", "what_changes": "the number of earlier steps on that atom, and where an atom has unlike bonds the one that breaks", "here": "2, (*Si)SnCl₃, bond to *Si (a back bond)"}, {"series": "A radical breaks one of a surface atom's bonds (the etchant: X; the surface: Si(100)-(2×1), with one X on each dimer atom; the site: 1; the bond: to *Si (a back bond); the atom's end groups: X₃; the atom's bonds to the solid: 1; the atom that the radical attacks: the reacting one; the earlier steps: 2 × X₂; the reacting element: Sn)", "what_changes": "the halogen X", "here": "Cl"}], "method": "The structures were to be converged with r²SCAN+rVV10 on a slab, in VASP 6.6.1, after any search for them with a learned potential.", "no_result": "The step wasn't searched, since the product of the earlier step (*Si)₂SnCl₂ + Cl₂(g) → (*Si)SnCl₃ + *SiCl rearranged as it relaxed. ", "run_times": ["r²SCAN+rVV10 relaxation in VASP, with the learned potential PET-MAD choosing the steps, 2 runs (80 atoms): 645 to 1,902 s each on 16 vCPUs (AMD EPYC).", "r²SCAN+rVV10 single point in VASP, after a rough start in RPBE, 9 runs (80 to 84 atoms): 290 to 1,840 s each on 32 vCPUs (AMD EPYC, Intel Xeon).", "search for the lowest product with the learned potential PET-MAD and D3(BJ), 3 runs (82 to 84 atoms): 165 to 273 s each on 16 vCPUs (AMD EPYC, Intel Xeon).", "r²SCAN+rVV10 relaxation of a molecule in VASP, with the learned potential PET-MAD choosing the steps (2 atoms): 92 s on 8 vCPUs (AMD EPYC).", "r²SCAN+rVV10 single point of a molecule in VASP, after a rough start in RPBE (2 atoms): 130 s on 8 vCPUs (AMD EPYC).", "r²SCAN+rVV10 relaxation in VASP, with the learned potential PET-MAD choosing the steps, 7 runs (82 to 84 atoms): 230 to 1,062 s each on 32 vCPUs (AMD EPYC, Intel Xeon)."]}